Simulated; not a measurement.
{"formula": "LaMgNiIn3", "space_group": "Pmma", "property": "orbital make-up of the electronic states", "method": {"name": "r²SCAN, with Löwdin's projections of the states", "program": "our DFT code", "known_error": "In our tests on 61 crystals, our DFT code and VASP agreed within 0.05 eV on a centre and 1 point on a share nine times in ten, but another choice of orbitals often changes a share by 10 to 60% of itself, and typically moves a centre by 0.1 eV, or by 0.3 for an early metal's d and 0.7 for a metal's p."}, "notes": ["Our DFT code projects the states on free atoms' orbitals, made orthogonal by Löwdin's method, and our own script averages over energy, so counts and shares are approximate.", "A shell's centre is the mean energy of the middle 80% of its filled states, over all its element's atoms, and its marks are the means around their 10% and 90% points. Its count includes its share of the bonds, so a formally empty shell has one too.", "Energies are from the Fermi level, and states are counted down to −12 eV, or −17 for La 5d, In 5s and In 5p. A shell may have gaps between its marks, so its centre is a mean and needn't be a level. Weight in a distant band can pull a mark far out, and the centre too.", "Densities of states are of both spins, and are converged to about 5%, except beside narrow peaks and in dips. Those at the Fermi level are averaged over about 0.1 eV, so beside a steep edge they take in its tail.", "The rest of the states lies in shells that aren't named, such as most elements' outer s, or in no orbital, as between the atoms. Most metals' empty p shells aren't projected on, so their neighbours' counts and shares take in part of that weight.", "The d shell of La is wide enough to take in part of the neighbours' states, so its weight in the filled states and at the Fermi level can be too high.", "The f shell of La is empty in the free atom, so its count is mixed in from other states, and its weight in the filled states and at the Fermi level depends much on the projection.", "These states are calculated without spin–orbit coupling, which would split In 5p."], "values": {"filled_shells": {"La 5d": {"electrons_per_atom": 2.3, "centre_eV": -2.38, "lower_mark_eV": -6.0, "upper_mark_eV": -0.5}, "La 4f": {"electrons_per_atom": 0.2, "centre_eV": -1.49, "lower_mark_eV": -3.7, "upper_mark_eV": -0.3}, "Ni 3d": {"electrons_per_atom": 8.9, "centre_eV": -2.06, "lower_mark_eV": -2.8, "upper_mark_eV": -1.3}, "In 5s": {"electrons_per_atom": 1.2, "centre_eV": -6.0, "lower_mark_eV": -8.6, "upper_mark_eV": -2.7}, "In 5p": {"electrons_per_atom": 2.4, "centre_eV": -2.96, "lower_mark_eV": -6.8, "upper_mark_eV": -0.9}}, "states_at_the_fermi_level_per_eV_per_atom": 0.27, "mean_states_per_eV_per_atom_in_ranges_from_the_fermi_level": {"−1.5 to 0 eV": 0.49, "−0.3 to 0 eV": 0.21, "0 to 0.3 eV": 0.37, "0 to 1.5 eV": 0.63}, "shares_at_the_fermi_level_percent": {"In 5p": 32, "La 5d": 25, "Ni 3d": 22, "In 5s": 11, "La 4f": 4, "the rest": 6}, "states_at_the_fermi_level_per_eV_per_atom_of_its_element": {"La 5d": 0.4, "La 4f": 0.068, "Ni 3d": 0.35, "In 5s": 0.061, "In 5p": 0.17}}, "structure": {"cell": {"a": 8.282, "b": 4.302, "c": 7.477}, "sites": [["La", "2e", 0.25, 0, 0.398], ["Mg", "2a", 0, 0, 0], ["Ni", "2e", 0.25, 0, 0.799], ["In", "2f", 0.25, 0.5, 0.055], ["In", "4j", 0.0636, 0.5, 0.6988]], "relaxed_in": "r²SCAN", "starting_structure": "a guess, made by putting other elements into another crystal's structure, and relaxing or resizing it with learned potentials"}, "ground_state": {"method": "r²SCAN", "program": "our DFT code", "energy_above_hull_meV_per_atom": 0, "magnetic_order": "none"}, "notes_on_the_results": {"notes": ["Within 1.5 eV of the Fermi level the density of states, per eV and atom and averaged over about 0.1 eV, is highest (0.95) at the upper end of that range. Within 1.5 eV of the Fermi level it is lowest (0.20) at −0.20 eV."]}, "run_times": {"this_property": ["Our DFT code, r²SCAN single point with density of states (12 atoms, 200 k-points, 1,080-point k-mesh for the density of states): 33 s on 16 vCPUs (AMD EPYC)."]}}